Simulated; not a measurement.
{"material": "Imma BaAg₂(011) on Pbam Ca₂SnO₄(010)", "family": "metals on semiconductors and insulators", "design": {"substrate": "Ca2SnO4", "film": "BaAg2", "fit": 1}, "method": "One abrupt interface between two stoichiometric slabs in vacuum, at 0 K, with the film strained to the substrate. Indices are on the axes of each space group's standard setting. Each crystal was relaxed beforehand in r²SCAN+rVV10 in VASP. The learned potential PET-MAD ranked its faces and endings, and with D3 chose the arrangement, and but for magnetic metals and some other magnets set the film's thinning and inner displacements and each slab's far face, which DFT holds as they are. r²SCAN+rVV10 in our DFT code (PAW, 480 eV, dipole correction) relaxed up to 6 Å on each side of the interface, and the same atoms of each slab alone, for up to three pairs of endings. The values are those of the pair with the highest work of separation less the cost of its two cuts, which is the potential's less what the bare slabs gain in DFT. Band edges are those of the unstrained bulk crystals in HSE06, plus any spin–orbit shift from r²SCAN in VASP, lined up by the atoms' potentials in each slab's middle, and followed to the interface along any field there.", "check_against_measurements": {"summary": "The barriers were compared with published measurements on 249 pairs, whatever face was measured and with a pair's two barriers related by its measured gap, and were 0.45 eV off for electrons and 0.53 for holes (root mean square), with the largest misses on wide gaps. Their differences between two substrates under one metal beat predicting none, though for electrons only narrowly without the gaps of over 5 eV, but those between two metals on one substrate didn't: they were 0.44 eV off against 0.38, though 70% of those measured at 0.2 eV or more had the right sign. The works were compared with those of 62 pairs, mostly from liquid drops on ceramics or glass and then raised by 28% (the median by which the solid metals' calculated surface energies exceed their liquids' measured surface tensions), and were 0.76 J/m² too high on average, most of all on nitrides, SiC and diamond, and their differences were worse than predicting none (1.04 against 0.54 J/m²). The dipole is unchecked. Where two metals' barriers were calculated to differ by 0.65 eV or more, the measured difference was typically a third of that, so a ranking of metals is the calculation's, and may not hold in real contacts. The 25 electron barriers that were calculated at 0.6 eV or less, with 1.5 eV or more for holes, were 0.5 eV too low on average. About a fifth of the library was added after this comparison: most of its magnets, ordered alloys and semimetals, every crystal of over 24 atoms, and those with Pr, Nd or a noble gas. Eleven electron barriers with those metals, seven of them Cr's, were then 0.77 eV off, or 0.43 without Cr on BN, which was 2.2 eV too low. Three more were stopped unfinished.", "properties": {"electron barrier": {"bar": "missed, with an error in a change of substrate of 0.63 eV, against a bar of 0.40 and 1.31 for predicting no change", "least_change_taken_as_resolved": "0.65 eV"}, "hole barrier": {"bar": "missed, with an error in a change of substrate of 0.80 eV, against a bar of 0.40 and 1.71 for predicting no change", "least_change_taken_as_resolved": "0.8 eV"}}, "failed": {"a barrier's change between two metals on one substrate": "an error of 0.44 eV, against a bar of 0.40 and 0.38 for predicting no change", "work of separation": "an error in a change of 1.04 J/m², against a bar of 0.45 and 0.54 for predicting no change"}}, "known_limit": "Against measurements of liquid metals on crystals with a gap, this method's works of separation did worse than predicting no change. They are those of ideal, clean faces, and can be many times the measured ones, above all on diamond, SiC and nitrides.", "warnings": ["Nothing tests how far the two crystals would react in time, or whether this interface could be grown. Other faces, endings or oxygen contents can give very different values."], "substrate": {"formula": "Ca2SnO4", "space_group": "Pbam", "lattice_lengths_A": [5.748, 9.68, 3.268], "face": "(010)", "cells_in_the_ending": 1, "outer_planes_before_relaxing": "O, Sn at 0.5 Å, O at 1.0 Å, CaO at 2.3 Å", "on_the_relaxed_bare_face": "each element's outermost atom lies at a depth of 0.0 Å for O, 0.6 Å for Sn and 2.2 Å for Ca", "hse06_gap_eV": 4.47, "r2scan_rvv10_gap_without_spin_orbit_coupling_eV": 3.46, "spin_orbit_coupling_included": true, "bare_ionisation_energy_eV": 7.91, "bare_electron_affinity_eV": 3.43}, "film": {"formula": "BaAg2", "space_group": "Imma", "lattice_lengths_A": [4.95, 7.989, 8.359], "face": "(011)", "cells_in_the_ending": 1, "outer_planes_before_relaxing": "BaAg, Ag at 1.1 Å, Ag at 2.3 Å", "on_the_relaxed_bare_face": "each element's outermost atom lies at a depth of 0.0 Å for Ba and 0.4 Å for Ag", "note": "The lattice lengths are the unstrained crystal's, and the bare levels the strained film's.", "bare_work_function_eV": 2.3}, "fit": "4 cells of BaAg₂(011) on 6 of Ca₂SnO₄(010), with [100] along [001], in 112.7 Å² and 216 atoms; the film is strained by −0.6% and −1.0% in the plane and +0.9% along its normal", "values": {"electron_barrier_eV": 1.01, "hole_barrier_eV": 3.47, "work_of_separation_J_per_m2": 1.88, "shortest_distance_across_A": 2.42, "interface_dipole_eV": -2.14}, "standard_errors": {}, "definitions": {"electron_barrier_eV": "The substrate's conduction edge less the Fermi level.", "hole_barrier_eV": "The Fermi level less the substrate's valence edge.", "work_of_separation_J_per_m2": "The energy to part the interface into two relaxed slabs, with the film still strained.", "shortest_distance_across_A": "The shortest distance between an atom of the substrate and one of the film.", "interface_dipole_eV": "How far joining raises the film's levels against the substrate's, from where a common vacuum level puts them."}, "search": ["the learned potential PET-MAD, with D3's dispersion, relaxed 48 placings of 3 pairs of endings, and has a work of separation of 1.84 J/m² for this one", "Ca₂SnO₄ ends, before relaxing and in one cell of its face, in O, Sn at 0.5 Å, O at 1.0 Å, CaO at 2.3 Å", "BaAg₂ ends, before relaxing and in one cell of its face, in BaAg, Ag at 1.1 Å, Ag at 2.3 Å"], "other_endings": ["in the same DFT with Ca₂SnO₄ ending in CaO, O at 1.4 Å, Sn at 1.9 Å, O at 2.3 Å, which ranks 0.52 J/m² behind: electron barrier 0.32 eV, hole barrier 4.15 eV, dipole +0.44 eV and work of separation 1.36 J/m², with a bare ionisation energy of 6.01 eV for Ca₂SnO₄ and Ba–O nearest across (its joined cell's furthest atom, of Ba, moved 0.41 Å)", "in the same DFT with Ca₂SnO₄ ending in CaO, CaO at 1.3 Å, O at 2.6 Å, which ranks 0.61 J/m² behind: electron barrier 0.34 eV, hole barrier 4.14 eV, dipole +0.41 eV and work of separation 1.28 J/m², with a bare ionisation energy of 6.03 eV for Ca₂SnO₄ and Ba–O nearest across (its joined cell's furthest atom, of Ag, moved 0.32 Å; less sure, for charge in r²SCAN's own bands)"], "bonding": "shortest distance across 2.42 Å (Ba–O, the film's atom first); contacts within 1.17 times their covalent radii and 0.7 Å of both atoms' shortest: Ba–O 10.6 per nm² at 2.42–3.05 Å, Ag–Sn 3.5 per nm² at 2.79–2.83 Å", "structure": {"cell_A": [[9.804, 0.0, 0.0], [0.0, 11.496, 0.0], [0.0, 0.0, 43.2]], "symbols": "Ca O O Ca O Sn O Ca O O Ca O Sn O Ca O O Ca O Sn O Ca O O Ca O Sn O Ca O O Ca O Sn O Ca O O Ca O Sn O Ca O O Ca O Sn O Ca O O Ca O Sn O Ca O O Ca O Sn O Ca O O Ca O Sn O Ca O O Ca O Sn O Ca O O Ca O Sn O Ca O O Ca O Sn O Ca O O Ca O Sn O Ca O O Ca O Sn O Ca O O Ca O Sn O Ca O O Ca O Sn O Ca O O Ca O Sn O Ca O O Ca O Sn O Ca O O Ca O Sn O Ca O O Ca O Sn O Ca O O Ca O Sn O Ca O O Ca O Sn O Ca O O Ca O Sn O Ba Ag Ag Ag Ag Ba Ba Ag Ag Ag Ag Ba Ba Ag Ag Ag Ag Ba Ba Ag Ag Ag Ag Ba Ba Ag Ag Ag Ag Ba Ba Ag Ag Ag Ag Ba Ba Ag Ag Ag Ag Ba Ba Ag Ag Ag Ag Ba", "substrate_atoms": 168, "positions_from_the_learned_potential_A": [[0.0, 2.17, 7.12], [1.63, 0.71, 7.11], [1.63, 3.59, 8.09], [0.0, 5.29, 8.24], [9.8, 1.56, 9.56], [1.63, 2.86, 10.0], [0.0, 4.16, 10.47], [0.0, 0.4, 11.76], [1.63, 2.09, 11.87], [1.63, 4.96, 12.97], [0.0, 3.28, 13.08], [0.0, 1.31, 14.36], [1.63, 0.0, 14.84], [0.0, 4.44, 15.31], [0.0, 2.47, 16.6], [1.63, 0.79, 16.71], [1.63, 3.66, 17.81], [0.0, 5.35, 17.92], [0.0, 1.57, 19.2], [1.63, 2.87, 19.68], [9.8, 4.18, 20.17], [9.79, 0.42, 21.37], [1.63, 2.1, 21.56], [1.64, 5.07, 22.69], [0.0, 3.31, 22.82], [0.21, 1.33, 24.21], [1.67, 11.4, 24.3], [0.08, 4.39, 24.96], [0.0, 7.92, 7.12], [1.63, 6.45, 7.11], [1.63, 9.34, 8.09], [0.0, 11.04, 8.24], [9.8, 7.3, 9.56], [1.63, 8.61, 10.0], [0.0, 9.91, 10.47], [0.0, 6.15, 11.76], [1.63, 7.84, 11.87], [1.63, 10.71, 12.97], [0.0, 9.02, 13.08], [0.0, 7.05, 14.36], [1.63, 5.75, 14.84], [0.0, 10.19, 15.31], [0.0, 8.22, 16.6], [1.63, 6.53, 16.71], [1.63, 9.41, 17.81], [0.0, 11.09, 17.92], [0.0, 7.32, 19.2], [1.63, 8.62, 19.68], [9.79, 9.92, 20.16], [9.79, 6.15, 21.44], [1.63, 7.83, 21.55], [1.66, 10.72, 22.44], [9.8, 9.04, 22.69], [9.75, 7.12, 24.15], [1.62, 5.87, 24.58], [0.17, 10.12, 24.77], [3.27, 2.17, 7.12], [4.9, 0.71, 7.11], [4.9, 3.59, 8.09], [3.27, 5.29, 8.24], [3.27, 1.56, 9.56], [4.9, 2.86, 10.0], [3.27, 4.16, 10.47], [3.27, 0.4, 11.76], [4.9, 2.09, 11.87], [4.9, 4.96, 12.97], [3.27, 3.28, 13.08], [3.27, 1.31, 14.36], [4.9, 0.0, 14.84], [3.27, 4.44, 15.31], [3.27, 2.47, 16.6], [4.9, 0.79, 16.71], [4.9, 3.66, 17.81], [3.27, 5.35, 17.92], [3.27, 1.57, 19.2], [4.9, 2.87, 19.68], [3.26, 4.17, 20.15], [3.29, 0.41, 21.34], [4.9, 2.09, 21.55], [4.88, 4.97, 22.44], [3.25, 3.29, 22.71], [3.15, 1.35, 24.13], [4.91, 0.13, 24.58], [3.33, 4.42, 24.86], [3.27, 7.92, 7.12], [4.9, 6.45, 7.11], [4.9, 9.34, 8.09], [3.27, 11.04, 8.24], [3.27, 7.3, 9.56], [4.9, 8.61, 10.0], [3.27, 9.91, 10.47], [3.27, 6.15, 11.76], [4.9, 7.84, 11.87], [4.9, 10.71, 12.97], [3.27, 9.02, 13.08], [3.27, 7.05, 14.36], [4.9, 5.75, 14.84], [3.27, 10.19, 15.31], [3.27, 8.22, 16.6], [4.9, 6.53, 16.71], [4.9, 9.41, 17.81], [3.27, 11.09, 17.92], [3.27, 7.32, 19.2], [4.9, 8.62, 19.68], [3.28, 9.92, 20.15], [3.24, 6.16, 21.34], [4.91, 7.85, 21.56], [4.89, 10.82, 22.69], [3.29, 9.04, 22.7], [3.39, 7.1, 24.14], [4.86, 5.66, 24.3], [3.2, 10.17, 24.86], [6.54, 2.17, 7.12], [8.17, 0.71, 7.11], [8.17, 3.59, 8.09], [6.54, 5.29, 8.24], [6.54, 1.56, 9.56], [8.17, 2.86, 10.0], [6.54, 4.16, 10.47], [6.54, 0.4, 11.76], [8.17, 2.09, 11.87], [8.17, 4.96, 12.97], [6.54, 3.28, 13.08], [6.54, 1.31, 14.36], [8.17, 0.0, 14.84], [6.54, 4.44, 15.31], [6.54, 2.47, 16.6], [8.17, 0.79, 16.71], [8.17, 3.66, 17.81], [6.54, 5.35, 17.92], [6.54, 1.57, 19.2], [8.17, 2.87, 19.68], [6.55, 4.17, 20.16], [6.55, 0.4, 21.44], [8.19, 2.1, 21.57], [8.16, 5.03, 22.72], [6.54, 3.29, 22.69], [6.59, 1.37, 24.15], [8.19, 11.48, 24.64], [6.37, 4.37, 24.78], [6.54, 7.92, 7.12], [8.17, 6.45, 7.11], [8.17, 9.34, 8.09], [6.54, 11.04, 8.24], [6.54, 7.3, 9.56], [8.17, 8.61, 10.0], [6.54, 9.91, 10.47], [6.54, 6.15, 11.76], [8.17, 7.84, 11.87], [8.17, 10.71, 12.97], [6.54, 9.02, 13.08], [6.54, 7.05, 14.36], [8.17, 5.75, 14.84], [6.54, 10.19, 15.31], [6.54, 8.22, 16.6], [8.17, 6.53, 16.71], [8.17, 9.41, 17.81], [6.54, 11.09, 17.92], [6.54, 7.32, 19.2], [8.17, 8.62, 19.68], [6.54, 9.93, 20.17], [6.55, 6.17, 21.37], [8.15, 7.85, 21.57], [8.18, 10.78, 22.72], [6.53, 9.06, 22.82], [6.34, 7.08, 24.2], [8.15, 5.74, 24.64], [6.45, 10.14, 24.96], [4.51, 4.61, 36.09], [4.51, 1.14, 35.64], [2.06, 2.26, 35.01], [2.06, 4.77, 33.7], [4.51, 5.83, 32.71], [4.51, 2.4, 32.59], [2.05, 4.85, 30.29], [2.08, 1.45, 30.04], [4.49, 2.68, 29.16], [4.58, 5.22, 27.95], [2.15, 6.37, 27.31], [1.85, 2.85, 26.17], [6.96, 10.36, 36.09], [6.96, 6.89, 35.64], [4.51, 8.0, 35.01], [4.51, 10.52, 33.7], [6.96, 0.08, 32.71], [6.96, 8.15, 32.59], [4.51, 10.6, 30.29], [4.49, 7.2, 30.05], [6.94, 8.34, 29.11], [6.88, 10.88, 27.88], [4.41, 0.64, 27.31], [4.69, 8.6, 26.17], [9.41, 4.61, 36.09], [9.41, 1.14, 35.64], [6.96, 2.26, 35.01], [6.96, 4.77, 33.7], [9.41, 5.83, 32.71], [9.41, 2.4, 32.59], [7.0, 4.87, 30.29], [6.94, 1.45, 30.07], [9.43, 2.58, 29.11], [9.49, 5.13, 27.88], [7.06, 6.24, 27.24], [6.91, 2.75, 26.5], [2.06, 10.36, 36.09], [2.06, 6.89, 35.64], [9.42, 8.0, 35.01], [9.41, 10.52, 33.7], [2.06, 0.08, 32.71], [2.06, 8.15, 32.59], [9.37, 10.62, 30.28], [9.43, 7.2, 30.07], [2.08, 8.42, 29.16], [1.98, 10.96, 27.94], [9.3, 0.48, 27.23], [9.46, 8.49, 26.51]], "relaxed_positions_A": [[0.0, 2.17, 7.12], [1.63, 0.71, 7.11], [1.63, 3.59, 8.09], [0.0, 5.29, 8.24], [9.8, 1.56, 9.56], [1.63, 2.86, 10.0], [0.0, 4.16, 10.47], [0.0, 0.4, 11.76], [1.63, 2.09, 11.87], [1.63, 4.96, 12.97], [0.0, 3.28, 13.08], [0.0, 1.31, 14.36], [1.63, 0.0, 14.84], [0.0, 4.44, 15.31], [0.0, 2.47, 16.6], [1.63, 0.79, 16.71], [1.63, 3.66, 17.81], [0.0, 5.35, 17.92], [0.0, 1.57, 19.2], [1.63, 2.87, 19.68], [9.8, 4.19, 20.15], [9.79, 0.42, 21.4], [1.63, 2.1, 21.55], [1.64, 5.05, 22.7], [0.0, 3.3, 22.84], [0.2, 1.31, 24.16], [1.67, 11.39, 24.31], [0.07, 4.38, 24.98], [0.0, 7.92, 7.12], [1.63, 6.45, 7.11], [1.63, 9.34, 8.09], [0.0, 11.04, 8.24], [9.8, 7.3, 9.56], [1.63, 8.61, 10.0], [0.0, 9.91, 10.47], [0.0, 6.15, 11.76], [1.63, 7.84, 11.87], [1.63, 10.71, 12.97], [0.0, 9.02, 13.08], [0.0, 7.05, 14.36], [1.63, 5.75, 14.84], [0.0, 10.19, 15.31], [0.0, 8.22, 16.6], [1.63, 6.53, 16.71], [1.63, 9.41, 17.81], [0.0, 11.09, 17.92], [0.0, 7.32, 19.2], [1.63, 8.62, 19.68], [9.79, 9.92, 20.14], [9.79, 6.14, 21.48], [1.64, 7.83, 21.54], [1.66, 10.7, 22.45], [9.8, 9.04, 22.7], [9.76, 7.11, 24.11], [1.63, 5.87, 24.59], [0.17, 10.1, 24.78], [3.27, 2.17, 7.12], [4.9, 0.71, 7.11], [4.9, 3.59, 8.09], [3.27, 5.29, 8.24], [3.27, 1.56, 9.56], [4.9, 2.86, 10.0], [3.27, 4.16, 10.47], [3.27, 0.4, 11.76], [4.9, 2.09, 11.87], [4.9, 4.96, 12.97], [3.27, 3.28, 13.08], [3.27, 1.31, 14.36], [4.9, 0.0, 14.84], [3.27, 4.44, 15.31], [3.27, 2.47, 16.6], [4.9, 0.79, 16.71], [4.9, 3.66, 17.81], [3.27, 5.35, 17.92], [3.27, 1.57, 19.2], [4.9, 2.87, 19.68], [3.26, 4.17, 20.13], [3.29, 0.4, 21.36], [4.9, 2.08, 21.54], [4.87, 4.95, 22.44], [3.25, 3.28, 22.72], [3.14, 1.34, 24.12], [4.9, 0.12, 24.59], [3.33, 4.41, 24.87], [3.27, 7.92, 7.12], [4.9, 6.45, 7.11], [4.9, 9.34, 8.09], [3.27, 11.04, 8.24], [3.27, 7.3, 9.56], [4.9, 8.61, 10.0], [3.27, 9.91, 10.47], [3.27, 6.15, 11.76], [4.9, 7.84, 11.87], [4.9, 10.71, 12.97], [3.27, 9.02, 13.08], [3.27, 7.05, 14.36], [4.9, 5.75, 14.84], [3.27, 10.19, 15.31], [3.27, 8.22, 16.6], [4.9, 6.53, 16.71], [4.9, 9.41, 17.81], [3.27, 11.09, 17.92], [3.27, 7.32, 19.2], [4.9, 8.62, 19.68], [3.28, 9.92, 20.13], [3.24, 6.15, 21.36], [4.91, 7.85, 21.55], [4.89, 10.8, 22.7], [3.29, 9.03, 22.72], [3.4, 7.09, 24.12], [4.87, 5.64, 24.31], [3.21, 10.16, 24.87], [6.54, 2.17, 7.12], [8.17, 0.71, 7.11], [8.17, 3.59, 8.09], [6.54, 5.29, 8.24], [6.54, 1.56, 9.56], [8.17, 2.86, 10.0], [6.54, 4.16, 10.47], [6.54, 0.4, 11.76], [8.17, 2.09, 11.87], [8.17, 4.96, 12.97], [6.54, 3.28, 13.08], [6.54, 1.31, 14.36], [8.17, 0.0, 14.84], [6.54, 4.44, 15.31], [6.54, 2.47, 16.6], [8.17, 0.79, 16.71], [8.17, 3.66, 17.81], [6.54, 5.35, 17.92], [6.54, 1.57, 19.2], [8.17, 2.87, 19.68], [6.55, 4.18, 20.14], [6.55, 0.39, 21.48], [8.19, 2.1, 21.56], [8.16, 5.02, 22.73], [6.54, 3.29, 22.7], [6.58, 1.37, 24.11], [8.2, 11.49, 24.65], [6.37, 4.36, 24.79], [6.54, 7.92, 7.12], [8.17, 6.45, 7.11], [8.17, 9.34, 8.09], [6.54, 11.04, 8.24], [6.54, 7.3, 9.56], [8.17, 8.61, 10.0], [6.54, 9.91, 10.47], [6.54, 6.15, 11.76], [8.17, 7.84, 11.87], [8.17, 10.71, 12.97], [6.54, 9.02, 13.08], [6.54, 7.05, 14.36], [8.17, 5.75, 14.84], [6.54, 10.19, 15.31], [6.54, 8.22, 16.6], [8.17, 6.53, 16.71], [8.17, 9.41, 17.81], [6.54, 11.09, 17.92], [6.54, 7.32, 19.2], [8.17, 8.62, 19.68], [6.54, 9.93, 20.15], [6.55, 6.17, 21.4], [8.15, 7.85, 21.56], [8.18, 10.76, 22.73], [6.53, 9.05, 22.84], [6.33, 7.06, 24.15], [8.14, 5.74, 24.65], [6.47, 10.13, 24.98], [4.5, 4.59, 36.12], [4.51, 1.12, 35.67], [2.06, 2.24, 35.04], [2.06, 4.75, 33.73], [4.51, 5.81, 32.74], [4.5, 2.38, 32.63], [2.03, 4.85, 30.31], [2.06, 1.43, 30.08], [4.47, 2.64, 29.13], [4.57, 5.2, 27.94], [2.11, 6.34, 27.3], [1.84, 2.85, 26.21], [6.96, 10.34, 36.12], [6.96, 6.87, 35.67], [4.51, 7.98, 35.04], [4.51, 10.5, 33.73], [6.96, 0.06, 32.74], [6.95, 8.13, 32.63], [4.52, 10.6, 30.31], [4.5, 7.18, 30.08], [6.94, 8.27, 29.1], [6.88, 10.83, 27.93], [4.44, 0.59, 27.3], [4.7, 8.6, 26.21], [9.41, 4.59, 36.12], [9.41, 1.12, 35.67], [6.96, 2.24, 35.04], [6.96, 4.75, 33.73], [9.41, 5.81, 32.74], [9.4, 2.38, 32.63], [6.99, 4.87, 30.29], [6.93, 1.44, 30.09], [9.42, 2.52, 29.1], [9.48, 5.08, 27.93], [7.06, 6.2, 27.22], [6.9, 2.72, 26.49], [2.05, 10.34, 36.12], [2.06, 6.87, 35.67], [9.41, 7.98, 35.04], [9.41, 10.5, 33.73], [2.05, 0.06, 32.74], [2.05, 8.13, 32.63], [9.37, 10.62, 30.29], [9.43, 7.19, 30.09], [2.08, 8.38, 29.13], [1.98, 10.94, 27.94], [9.29, 0.45, 27.22], [9.46, 8.47, 26.5]], "largest_force_eV_per_A": 0.013}, "run_times": ["structure search with the learned potential PET-MAD and D3 (216 atoms): 381 s on 16 vCPUs (Intel Xeon).", "r²SCAN+rVV10 potentials and edges of a bulk crystal in our DFT code (14 atoms): 17 s on 16 vCPUs (Intel Xeon).", "HSE06 band edges of a bulk crystal in our DFT code (14 atoms): 13 s on 16 vCPUs (AMD EPYC).", "r²SCAN+rVV10 relaxation of a slab in our DFT code, 6 runs (168 to 216 atoms): 158 to 1,319 s each on 16 vCPUs (AMD EPYC).", "r²SCAN+rVV10 single point of a slab in our DFT code, 3 runs (216 atoms): 349 to 774 s each on 60 vCPUs (AMD EPYC, Intel Xeon).", "r²SCAN+rVV10 single point of a slab in our DFT code, 3 runs (168 atoms): 276 to 349 s each on 16 vCPUs (AMD EPYC).", "r²SCAN+rVV10 relaxation of a slab in our DFT code (48 atoms): 111 s on 16 vCPUs (AMD EPYC).", "r²SCAN+rVV10 single point of a slab in our DFT code (48 atoms): 179 s on 16 vCPUs (AMD EPYC)."]}